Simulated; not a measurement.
{"formula": "La5BiSb4", "space_group": "R-3m", "property": "orbital make-up of the electronic states", "method": {"name": "r²SCAN+rVV10, with Löwdin's projections of the states", "program": "our DFT code", "known_error": "In our tests on 61 crystals, our DFT code and VASP agreed within 0.05 eV on a centre and 1 point on a share nine times in ten, but another choice of orbitals often changes a share by 10 to 60% of itself, and typically moves a centre by 0.1 eV, or by 0.3 for an early metal's d and 0.7 for a metal's p."}, "notes": ["Our DFT code projects the states on free atoms' orbitals, made orthogonal by Löwdin's method, and our own script averages over energy, so counts and shares are approximate.", "A shell's centre is the mean energy of the middle 80% of its filled states, over all its element's atoms, and its marks are the means around their 10% and 90% points. Its count includes its share of the bonds, so a formally empty shell has one too.", "Energies are from the Fermi level, and states are counted down to −12 eV, or −17 for La 5d, Bi 6s, Bi 6p, Sb 5s and Sb 5p. A shell may have gaps between its marks, so its centre is a mean and needn't be a level. Weight in a distant band can pull a mark far out, and the centre too.", "Densities of states are of both spins, and are converged to about 5%, except beside narrow peaks and in dips. Those at the Fermi level are averaged over about 0.1 eV, so beside a steep edge they take in its tail.", "The rest of the states lies in shells that aren't named, such as most elements' outer s, or in no orbital, as between the atoms. Most metals' empty p shells aren't projected on, so their neighbours' counts and shares take in part of that weight.", "The d shell of La is wide enough to take in part of the neighbours' states, so its weight in the filled states and at the Fermi level can be too high.", "The f shell of La is empty in the free atom, so its count is mixed in from other states, and its weight in the filled states and at the Fermi level depends much on the projection.", "These states are calculated without spin–orbit coupling, which would split Bi 6p and Sb 5p."], "values": {"filled_shells": {"La 5d": {"electrons_per_atom": 1.9, "centre_eV": null, "lower_mark_eV": null, "upper_mark_eV": -0.9}, "La 4f": {"electrons_per_atom": 0.2, "centre_eV": -1.14, "lower_mark_eV": -3.6, "upper_mark_eV": -0.4}, "Bi 6s": {"electrons_per_atom": 1.6, "centre_eV": -10.08, "lower_mark_eV": -10.2, "upper_mark_eV": -9.8}, "Bi 6p": {"electrons_per_atom": 3.7, "centre_eV": -1.51, "lower_mark_eV": -2.6, "upper_mark_eV": -0.7}, "Sb 5s": {"electrons_per_atom": 1.5, "centre_eV": -8.48, "lower_mark_eV": -8.8, "upper_mark_eV": -8.2}, "Sb 5p": {"electrons_per_atom": 3.8, "centre_eV": -1.67, "lower_mark_eV": -2.7, "upper_mark_eV": -0.8}}, "states_at_the_fermi_level_per_eV_per_atom": 0.076, "mean_states_per_eV_per_atom_in_ranges_from_the_fermi_level": {"−1.5 to 0 eV": 0.81, "−0.3 to 0 eV": 0.095, "0 to 0.3 eV": 0.079, "0 to 1.5 eV": 0.34}, "shares_at_the_fermi_level_percent": {"La 5d": 43, "Sb 5p": 31, "La 4f": 12, "Bi 6p": 11, "the rest": 2}, "states_at_the_fermi_level_per_eV_per_atom_of_its_element": {"La 5d": 0.065, "La 4f": 0.018, "Bi 6s": 0.0, "Bi 6p": 0.086, "Sb 5s": 0.0, "Sb 5p": 0.059}}, "structure": {"cell": {"a": 4.631, "c": 56.744}, "sites": [["La", "3a", 0, 0, 0], ["La", "6c", 0, 0, 0.2009], ["La", "6c", 0, 0, 0.3996], ["Bi", "3b", 0, 0, 0.5], ["Sb", "6c", 0, 0, 0.0995], ["Sb", "6c", 0, 0, 0.3002]], "relaxed_in": "r²SCAN+rVV10", "starting_structure": "a guess, made by putting other elements into another crystal's structure, and relaxing or resizing it with learned potentials"}, "ground_state": {"method": "r²SCAN+rVV10", "program": "our DFT code", "energy_above_hull_meV_per_atom": 0, "magnetic_order": "none"}, "notes_on_the_results": {"notes": ["Part of La 5d lies far down, among the s bands, which pull its lower mark down to −6.8 eV, and can pull its centre too, which comes out at −1.99 eV, so neither is given as a value.", "Within 1.5 eV of the Fermi level the density of states, per eV and atom and averaged over about 0.1 eV, is highest (2.50) at the lower end of that range. Within 1.5 eV of the Fermi level it is lowest (0.062) at +0.05 eV.", "The remaining notes are on the crystal's structure and ground state.", "Spin–orbit coupling takes the ground state's density of states at the Fermi level from 0.08 to 0.13 per eV per atom."]}, "run_times": {"this_property": ["Our DFT code, r²SCAN+rVV10 single point with density of states (10 atoms, 9×9×9 k-mesh, 16×16×16 k-mesh for the density of states): 88 s on 16 vCPUs (AMD EPYC)."]}}